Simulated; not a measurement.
{"property": "how strain changes a point defect's energies", "host": "β-Si3N4", "formula": "Si3N4", "defect": "P on a site of Si paired with an interstitial H", "symbol": "P_Si–H_i", "method": "Plane-wave PAW DFT, in a supercell of 168 sites with one k-point away from Γ, Gaussian smearing of 0.01 eV and no symmetry, at 0 K and without vibrations, dispersion or spin–orbit coupling. Each charge starts from its own lowest site, structure and spin, which a search of many sites, rebonded shapes and random moves had found in r²SCAN and HSE06, without strain and with an older build. HSE06 relaxed the atoms to 0.005 eV/Å without strain, and to 0.01 at each strain of the series. DD-r²SCAN and r²SCAN each moved the atoms again, without strain. Each method has its own lattice and elastic constants, and its cutoff's middle is 510 eV in HSE06, 570 eV in DD-r²SCAN and 570 eV in r²SCAN. DD-r²SCAN is a dielectric-dependent global hybrid on r²SCAN, whose 24.8% of exact exchange is the inverse of r²SCAN's optical permittivity. Each relaxed cell was searched for lower electronic states. A strained one starts from the unstrained structure and magnetic order, so another form may come lower under strain. Dipoles come from the stress less the perfect supercell's, averaged over the defect's own symmetry. Charged formation energies have Kumagai and Oba's correction, with r²SCAN's static permittivity and its slope in the strain. Their dipoles take the band edge's own slope, in place of the program's estimated offset.", "known_error": "Against measurements, and as a share of their mean size, HSE06 missed the volumes of 12 dopants in Si, Ge, GaAs and diamond by 20% on average, the pressure shifts of 16 levels in Si, Ge, GaAs and InP by 19%, and the traceless dipoles of 6 defects in Si and diamond by 26%, with every clear sign right. Most of those levels' shifts are largely the band's own. No other host was checked, and so no oxide or nitride.", "definitions": "Strain and stress are positive in tension. The conventional cell's a lies along x and its b in the plane of x and y, and tensors are listed as xx, yy, zz, yz, xz and xy. The elastic dipole is minus the formation energy's slope in the strain, with the atoms' chemical potentials fixed. The relaxation volume is that energy's slope in the pressure, where 1 Å³ is 6.24 meV/GPa. It's the crystal's change of volume at a fixed number of sites. An atom's listed neighbours are only its nearest, and may leave out bonds that are over about a tenth longer. A charged defect's values depend on where its electrons go, and have the Fermi level tied to the valence band's top unless they name the conduction band. Where a strain splits either edge, dipoles and slopes take its mean, while the series takes the highest valence state and the lowest conduction one. Under biaxial strain the crystal is a film on the named plane with a free face, and under uniaxial stress a bar along the named direction with free sides, both by linear elasticity. Slopes are for the printed orientation under each equivalent plane or direction. The series takes at each sign the one that lowers the energy most, as if the defect could turn. Each charge is oriented and turned by itself, so the difference of two charges' printed slopes needn't be a level's. The values hold only for the printed form and its copies under the host's symmetry. Any form on an unlike site or along an unlike bond wasn't strained, though it can lie close in energy and have slopes of the other sign.", "notes": ["At the charge +2: In the search this pair lay above its separated parts at every Fermi level, so it isn't bound, and would last only while they can't move.", "By the search it can also take the charge -4, at which it wasn't strained."], "host_crystal": {"space_group": "P6_3/m", "a_b_c_Å": {"HSE06": [7.598, 7.598, 2.903], "DD-r²SCAN": [7.566, 7.566, 2.892], "r²SCAN": [7.605, 7.605, 2.906]}, "volume_per_atom_Å3": {"HSE06": 10.36, "DD-r²SCAN": 10.24, "r²SCAN": 10.4}, "bulk_modulus_GPa": {"HSE06": 257, "DD-r²SCAN": 269, "r²SCAN": 254}, "elastic_constants_in_HSE06_GPa": {"C11": 439, "C12": 199, "C13": 116, "C33": 571, "C44": 109, "C66": 120}, "band_gap_eV": {"HSE06": 5.78, "DD-r²SCAN": 7.01, "r²SCAN": 4.99}, "gap_under_pressure_meV_per_GPa": {"HSE06": 13.8, "DD-r²SCAN": 14.1, "r²SCAN": 14.4}, "dipole_to_add_per_unit_charge_for_the_conduction_band_in_HSE06_eV": [-4.3, -4.3, 21.1, 0.0, 0.0, 0.0]}, "states": [{"charge": 2, "net_spin_μB": 0, "structure_in_HSE06": {"point_group_within_0.1_Å": "1", "in_words": "One H lies between the sites, with 1 N at 1.05 Å. One P has 4 N at 1.64 to 1.68 Å, and lies on a site of Si, which in the perfect crystal has 4 neighbours at a mean 1.73 Å.", "nearest_atoms_Å": ["H 0.10 0.87 -0.86", "P -0.10 -0.87 0.86", "N 0.09 0.87 -1.92", "N -0.89 -1.33 2.23", "N 1.41 -1.52 0.85", "N -0.88 -1.34 -0.53", "N 0.09 0.79 0.81"]}, "Bader_charges_and_volumes_in_HSE06": "H +0.45 e and 1.6 Å³; P +3.59 e and 3.5 Å³; the perfect host's N -2.39 e and 15.7 Å³; the perfect host's Si +3.19 e and 3.2 Å³", "elastic_dipole_eV": {"HSE06": [0.1, 0.6, -4.0, 0.2, 0.0, -0.8], "DD-r²SCAN": [0.0, 0.6, -4.2, 0.2, 0.0, -0.8], "r²SCAN": [0.2, 0.7, -3.7, 0.2, 0.0, -0.8]}, "relaxation_volume_Å3": {"HSE06": -0.6, "DD-r²SCAN": -0.7, "r²SCAN": -0.5}, "relaxation_volume_with_the_Fermi_level_at_the_conduction_band_Å3": {"HSE06": 3.8, "DD-r²SCAN": 3.9, "r²SCAN": 4.1}, "slopes_of_the_formation_energy": {"meV_per_%_of_biaxial_strain": {"(0 0 1)": {"HSE06": -23, "DD-r²SCAN": -23, "r²SCAN": -25}}, "meV_per_%_of_strain_under_uniaxial_stress": {"[1 0 0]": {"HSE06": -3, "DD-r²SCAN": -2, "r²SCAN": -4}, "[1 1 0]": {"HSE06": 1, "DD-r²SCAN": 1, "r²SCAN": 0}, "[0 1 0]": {"HSE06": -18, "DD-r²SCAN": -19, "r²SCAN": -18}}}}, {"charge": 0, "net_spin_μB": 0, "structure_in_HSE06": {"point_group_within_0.1_Å": "m", "in_words": "One P lies between the sites, with 3 N at 1.73 to 1.77 Å. One H lies between the sites, with 1 N at 1.00 Å. A site of Si, which in the perfect crystal has 4 neighbours at a mean 1.73 Å, is empty, with 4 N at 1.72 to 1.91 Å from its middle.", "nearest_atoms_Å": ["P 1.10 0.67 0.00", "H -0.96 -0.54 0.00", "N -1.90 -0.89 0.00", "N 0.84 -0.41 1.38", "N -0.34 1.62 0.00", "N 0.84 -0.41 -1.39"]}, "Bader_charges_and_volumes_in_HSE06": "P +2.04 e and 11.9 Å³; H +0.42 e and 2.1 Å³", "elastic_dipole_eV": {"HSE06": [9.0, 7.5, -6.1, 0.0, 0.0, -1.7], "DD-r²SCAN": [9.4, 7.9, -6.6, 0.0, 0.0, -2.0], "r²SCAN": [9.3, 7.7, -5.9, 0.0, 0.0, -2.0]}, "relaxation_volume_Å3": {"HSE06": 2.4, "DD-r²SCAN": 2.3, "r²SCAN": 2.5}, "slopes_of_the_formation_energy": {"meV_per_%_of_biaxial_strain": {"(0 0 1)": {"HSE06": -190, "DD-r²SCAN": -199, "r²SCAN": -193}}, "meV_per_%_of_strain_under_uniaxial_stress": {"[1 0 0]": {"HSE06": -65, "DD-r²SCAN": -68, "r²SCAN": -67}, "[1 1 0]": {"HSE06": -28, "DD-r²SCAN": -27, "r²SCAN": -26}, "[0 1 0]": {"HSE06": -70, "DD-r²SCAN": -77, "r²SCAN": -75}}}}, {"charge": -2, "net_spin_μB": 0, "structure_in_HSE06": {"point_group_within_0.1_Å": "1", "in_words": "One H lies between the sites, with 1 N at 1.02 Å. One P lies between the sites, with 2 N at 1.78 to 1.80 Å and 1 Si at 2.23 Å. A site of Si, which in the perfect crystal has 4 neighbours at a mean 1.73 Å, is empty, with 4 N at 1.80 to 1.89 Å from its middle.", "nearest_atoms_Å": ["P 1.13 0.92 0.47", "H -0.95 -0.67 -0.36", "N -1.89 -0.99 -0.13", "N 0.78 -0.57 1.39", "N -0.45 1.53 -0.14", "N 0.65 -0.87 -1.69", "Si -0.30 2.38 1.36"]}, "Bader_charges_and_volumes_in_HSE06": "H +0.48 e and 2.0 Å³; P +0.65 e and 17.3 Å³", "elastic_dipole_eV": {"HSE06": [5.1, 13.3, 14.2, 2.4, 0.6, -0.5], "DD-r²SCAN": [5.4, 14.2, 14.2, 2.6, 0.6, -0.7], "r²SCAN": [5.5, 13.9, 14.1, 2.4, 0.5, -0.7]}, "relaxation_volume_Å3": {"HSE06": 6.7, "DD-r²SCAN": 6.7, "r²SCAN": 7.0}, "relaxation_volume_with_the_Fermi_level_at_the_conduction_band_Å3": {"HSE06": 2.3, "DD-r²SCAN": 2.2, "r²SCAN": 2.4}, "slopes_of_the_formation_energy": {"meV_per_%_of_biaxial_strain": {"(0 0 1)": {"HSE06": -126, "DD-r²SCAN": -139, "r²SCAN": -138}}, "meV_per_%_of_strain_under_uniaxial_stress": {"[1 0 0]": {"HSE06": 22, "DD-r²SCAN": 23, "r²SCAN": 20}, "[1 1 0]": {"HSE06": -60, "DD-r²SCAN": -63, "r²SCAN": -62}, "[0 1 0]": {"HSE06": -71, "DD-r²SCAN": -80, "r²SCAN": -78}}}}], "levels": [{"transition": "(+2/0)", "above_the_valence_band_eV": {"HSE06": 2.3, "DD-r²SCAN": 2.87, "r²SCAN": 1.63}, "growth_of_its_distance_from_the_valence_band_meV_per_GPa": {"HSE06": 9, "DD-r²SCAN": 9, "r²SCAN": 10}, "growth_of_its_distance_from_the_conduction_band_meV_per_GPa": {"HSE06": 4, "DD-r²SCAN": 5, "r²SCAN": 5}}, {"transition": "(0/-2)", "above_the_valence_band_eV": {"HSE06": 4.32, "DD-r²SCAN": 4.93, "r²SCAN": 3.64}, "growth_of_its_distance_from_the_valence_band_meV_per_GPa": {"HSE06": 13, "DD-r²SCAN": 14, "r²SCAN": 14}, "growth_of_its_distance_from_the_conduction_band_meV_per_GPa": {"HSE06": 0, "DD-r²SCAN": 1, "r²SCAN": 1}}], "agreement_of_the_methods": "Each of the defect's volumes and slopes has 3 methods. Of the 17 that aren't close to zero, they agree on every sign, and their range is a median 7% of the largest size. They agree on the order of the charges' volumes.", "series_in_HSE06": {"hydrostatic_pressure": {"volume_change_%": [-1.5, 0.0, 1.5], "pressure_GPa": [3.96, 0.0, -3.74], "band_gap_eV": [5.837, 5.784, 5.731], "charge_+2": {"change_in_formation_energy_meV": [-14, 0, 12], "the_same_at_the_conduction_band_meV": [92, 0, -94], "mean_distance_from_H_to_its_1_nearest_N_Å": [1.054, 1.053, 1.052], "mean_distance_from_P_to_its_4_nearest_N_Å": [1.65, 1.657, 1.664]}, "charge_0": {"change_in_formation_energy_meV": [52, 0, -62], "mean_distance_from_P_to_its_3_nearest_N_Å": [1.752, 1.759, 1.766], "mean_distance_from_H_to_its_1_nearest_N_Å": [1.001, 1.002, 1.003]}, "charge_-2": {"change_in_formation_energy_meV": [151, 0, -169], "mean_distance_from_H_to_its_1_nearest_N_Å": [1.019, 1.019, 1.019], "mean_distance_from_P_to_its_2_nearest_N_Å": [1.786, 1.79, 1.794]}, "(+2/0)_above_the_valence_band_eV": [2.335, 2.301, 2.265], "(0/-2)_above_the_valence_band_eV": [4.369, 4.319, 4.266]}, "biaxial_strain_on_(0 0 1)": {"strain_%": [-2.0, -1.0, 0.0, 1.0, 2.0], "stress_GPa": [-12.24, -6.02, 0.0, 5.8, 11.34], "volume_change_per_unit_strain": 1.59, "band_gap_eV": [5.433, 5.61, 5.784, 5.918, 5.763], "rise_of_the_valence_top_beyond_its_mean_slope_meV": [2, 1, 0, 1, 4], "charge_+2": {"change_in_formation_energy_meV": [34, 22, 0, -31, -67], "the_same_at_the_conduction_band_meV": [-667, -326, 0, 238, -109], "mean_distance_from_H_to_its_1_nearest_N_Å": [1.052, 1.052, 1.053, 1.053, 1.053], "mean_distance_from_P_to_its_4_nearest_N_Å": [1.642, 1.65, 1.657, 1.664, 1.672]}, "charge_0": {"change_in_formation_energy_meV": [337, 179, 0, -200, -418], "mean_distance_from_P_to_its_3_nearest_N_Å": [1.75, 1.754, 1.759, 1.764, 1.768], "mean_distance_from_H_to_its_1_nearest_N_Å": [0.997, 0.999, 1.002, 1.004, 1.006]}, "charge_-2": {"change_in_formation_energy_meV": [185, 109, 0, -141, -318], "mean_distance_from_H_to_its_1_nearest_N_Å": [1.021, 1.02, 1.019, 1.018, 1.018], "mean_distance_from_P_to_its_2_nearest_N_Å": [1.774, 1.781, 1.79, 1.798, 1.806]}, "(+2/0)_above_the_valence_band_eV": [2.453, 2.38, 2.301, 2.217, 2.126], "(0/-2)_above_the_valence_band_eV": [4.243, 4.284, 4.319, 4.349, 4.37]}, "uniaxial_stress_along_[1 0 0]_unless_another_is_named": {"strain_%": [-1.0, 0.0, 1.0], "stress_GPa": [-3.38, 0.0, 3.43], "volume_change_per_unit_strain": 0.46, "band_gap_eV": [5.732, 5.784, 5.831], "charge_+2": {"direction": ["[1 1 0]", null, "[0 1 0]"], "change_in_formation_energy_meV": [2, 0, -16], "the_same_at_the_conduction_band_meV": [-101, 0, 79], "mean_distance_from_H_to_its_1_nearest_N_Å": [1.053, 1.053, 1.053], "mean_distance_from_P_to_its_4_nearest_N_Å": [1.655, 1.657, 1.659]}, "charge_0": {"direction": ["[1 1 0]", null, "[0 1 0]"], "change_in_formation_energy_meV": [26, 0, -64], "mean_distance_from_P_to_its_3_nearest_N_Å": [1.76, 1.759, 1.765], "mean_distance_from_H_to_its_1_nearest_N_Å": [1.001, 1.002, 1.002]}, "charge_-2": {"direction": ["[1 0 0]", null, "[0 1 0]"], "change_in_formation_energy_meV": [-32, 0, -71], "mean_distance_from_H_to_its_1_nearest_N_Å": [1.02, 1.019, 1.019], "mean_distance_from_P_to_its_2_nearest_N_Å": [1.789, 1.79, 1.797]}, "(+2/0)_above_the_valence_band_eV": [2.313, 2.301, 2.277], "(0/-2)_above_the_valence_band_eV": [4.29, 4.319, 4.316]}}, "run_times": ["HSE06 relaxation and search for lower states of the perfect supercell, in the DFT code (168 atoms): 25 s on one H200.", "HSE06 relaxation and search for lower states, in the DFT code, 3 runs (169 atoms): 22 to 29 s each on one H200.", "HSE06 relaxations and searches for lower states under strain of the perfect supercell, in the DFT code, 4 runs (168 atoms): 36 to 72 s each on one H200.", "HSE06 relaxations and searches for lower states under strain of the perfect supercell, in the DFT code (168 atoms): 38 s on one H100.", "HSE06 relaxations and searches for lower states under strain, in the DFT code, 3 runs (169 atoms): 126 to 143 s each on one H200.", "DD-r²SCAN relaxation and search for lower states of the perfect supercell, in the DFT code (168 atoms): 33 s on one H100.", "DD-r²SCAN relaxation and search for lower states, in the DFT code, 3 runs (169 atoms): 31 to 44 s each on one H200.", "r²SCAN relaxation and search for lower states of the perfect supercell, in the DFT code (168 atoms): 95 s on 8 vCPUs (AMD EPYC).", "r²SCAN relaxation and search for lower states, in the DFT code, 3 runs (169 atoms): 105 to 145 s each on 8 vCPUs (Intel Xeon)."]}